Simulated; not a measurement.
{"formula": "CsHg2F8", "space_group": "Immm", "property": "magnetic ground state among collinear orders", "method": {"name": "r²SCAN", "program": "dft", "known_error": "On oxides and halides that come out as metals without a U in our tests, it told rightly whether a magnet has a net moment or is an antiferromagnet in 25 of 44, and gave moments to 32 of 38 that have no magnetic order. Its competing phases and elements may have used any of our builds. Put on one zero, their energies agreed within 0.13 meV per atom in nine of ten, but about one magnetic run in fifty ended in another state."}, "notes": ["The moments are spins alone, and a site's is that within a sphere whose radius is about 0.4 of its atom's shortest bond.", "A label such as F1 counts that element's sites, in the structure's order.", "The values with spin–orbit coupling rest on a further run, with no atom moved and the spins started along c. All the others leave it out.", "Without a U, r²SCAN can turn an insulating oxide or halide with moments into a metal.", "r²SCAN can give a metal moments that are too large, or that the real one lacks, and can choose the wrong order."], "caution": "Some of these results are doubtful; see the notes after them.", "structure": {"cell": {"a": 5.063, "b": 6.335, "c": 13.766}, "sites": [["Cs", "2a", 0, 0, 0], ["Hg", "4j", 0.5, 0, 0.2653], ["F", "4j", 0.5, 0, 0.1216], ["F", "4j", 0.5, 0, 0.4078], ["F", "8l", 0, 0.1852, 0.2317]], "relaxed_in": "r²SCAN", "starting_structure": "a guess, made by putting other elements into another crystal's structure, and relaxing or resizing it with learned potentials"}, "values": {"magnetic_order": "antiferromagnetic", "kind_of_order_is_decided_in_this_method": false, "net_moment_μB_per_formula_unit": 0.0, "site_moments_μB": {"Hg": [0.15, -0.15], "F1": [0.06, -0.06], "F2": [0.08, -0.08], "F3": [0.07, -0.07]}, "with_spin_orbit": {"sizes_of_spin_moments_μB": {"Hg": 0.15}}, "without_it_on_the_same_k_points": {"sizes_of_spin_moments_μB": {"Hg": 0.16}}, "list_of_orders": [{"order": "the ground state's order (spins opposed in half of the Hg–Hg pairs at 4.08 Å and all at 6.49 Å)", "energy_meV_per_magnetic_atom": -1.0}, {"order": "spins opposed in none of the Hg–Hg pairs at 4.08 Å and all at 6.49 Å", "energy_meV_per_magnetic_atom": -0.6}, {"order": "spins opposed in all of the Hg–Hg pairs at 4.08 Å and all at 6.49 Å", "energy_meV_per_magnetic_atom": -0.3}, {"order": "spins opposed in half of the Hg–Hg pairs at 4.08 Å and none at 6.49 Å", "energy_meV_per_magnetic_atom": -0.1}, {"order": "parallel spins", "energy_meV_per_magnetic_atom": 0}]}, "ground_state": {"method": "r²SCAN", "program": "dft", "energy_above_hull_meV_per_atom": 0}, "notes_on_the_results": {"notes": ["By their coarse meshes of k-points, the list's energies can be several meV off.", "The crystal's relaxation moved far from the starting structure.", "The crystal's relaxation began in space group C2 with 11 atoms in the primitive cell, and ended within 0.03 Å of the higher symmetry of space group Immm.", "The magnetic order is undecided, since the lowest states are too close to rank with confidence. One of them has a net moment of 1.0 μB per formula unit, and the values are for another. Spins are opposed in half of the Hg–Hg pairs at 4.08 Å and in all at 5.06 Å. The spins form (101) layers 2.2 to 2.5 Å apart, two up and two down.", "This is the lowest state found from 16 collinear starts. The list's distances and energies, per Hg, are from rougher runs with fewer k-points, on the structure relaxed from parallel spins. With the two compared states relaxed and with the full k-points, this state lies 1.0 meV per Hg below parallel spins. The list leaves out further states, from 0.0 up.", "The ground state's Fermi level lies about 0.4 eV above a gap of about 1.4 eV, with 2 electrons between them for every 22 atoms."]}}